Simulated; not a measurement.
{"material": "I4/mmm MoSi₂(001) on P3₂21 SiO₂(01-11)", "family": "metals on semiconductors and insulators", "design": {"substrate": "SiO2", "film": "MoSi2", "fit": 1}, "method": "One abrupt interface between two stoichiometric slabs in vacuum, at 0 K, with the film strained to the substrate. Indices are on the axes of each space group's standard setting. Each crystal was relaxed beforehand in r²SCAN+rVV10 in VASP. The learned potential PET-MAD ranked its faces and endings, and with D3 chose the arrangement, and but for magnetic metals and some other magnets set the film's thinning and inner displacements and each slab's far face, which DFT holds as they are. r²SCAN+rVV10 in our DFT code (PAW, 480 eV, dipole correction) relaxed up to 6 Å on each side of the interface, and the same atoms of each slab alone, for up to three pairs of endings. The values are those of the pair with the highest work of separation less the cost of its two cuts, which is the potential's less what the bare slabs gain in DFT. That pair's bare substrate is then looked up in a table, made once beforehand, of the slabs that this library's calculations relaxed for the same cut of that face. The lowest in the same cell and on the same k-mesh is taken, unless one on another mesh, or in a smaller cell that tiles this one, is clearly lower. Any with more paired anions is passed over. The table's slab is run as it stands, in this cell and on this k-mesh, and here it's 0.73 J/m² lower than the search's own. So the work of separation, the substrate's bare levels and the dipole are that slab's. The bare film is the search's own, and may not be its lowest. The field that carries the joined cell's band edges to the interface is still fitted with the search's own slab. Band edges are those of the unstrained bulk crystals in HSE06, plus any spin–orbit shift, lined up by the atoms' potentials in each slab's middle, and followed to the interface along any field there.", "check_against_measurements": {"summary": "The barriers were compared with published measurements on 249 pairs, whatever face was measured and with a pair's two barriers related by its measured gap, and were 0.45 eV off for electrons and 0.53 for holes (root mean square), with the largest misses on wide gaps. Their differences between two substrates under one metal beat predicting none, though for electrons only narrowly without the gaps of over 5 eV, but those between two metals on one substrate didn't: they were 0.44 eV off against 0.38, though 70% of those measured at 0.2 eV or more had the right sign. The works were compared with those of 62 pairs, mostly from liquid drops on ceramics or glass and then raised by 28% (the median by which the solid metals' calculated surface energies exceed their liquids' measured surface tensions), and were 0.76 J/m² too high on average, most of all on nitrides, SiC and diamond, and their differences were worse than predicting none (1.04 against 0.54 J/m²). The dipole is unchecked. Where two metals' barriers were calculated to differ by 0.65 eV or more, the measured difference was typically a third of that, so a ranking of metals is the calculation's, and may not hold in real contacts. The 25 electron barriers that were calculated at 0.6 eV or less, with 1.5 eV or more for holes, were 0.5 eV too low on average. About a fifth of the library was added after this comparison: most of its magnets, ordered alloys and semimetals, every crystal of over 24 atoms, and those with Pr, Nd or a noble gas. Eleven electron barriers with those metals, seven of them Cr's, were then 0.77 eV off, or 0.43 without Cr on BN, which was 2.2 eV too low. Three more were stopped unfinished.", "properties": {"electron barrier": {"bar": "missed, with an error in a change of substrate of 0.63 eV, against a bar of 0.40 and 1.31 for predicting no change", "least_change_taken_as_resolved": "0.65 eV"}, "hole barrier": {"bar": "missed, with an error in a change of substrate of 0.80 eV, against a bar of 0.40 and 1.71 for predicting no change", "least_change_taken_as_resolved": "0.8 eV"}}, "failed": {"a barrier's change between two metals on one substrate": "an error of 0.44 eV, against a bar of 0.40 and 0.38 for predicting no change", "work of separation": "an error in a change of 1.04 J/m², against a bar of 0.45 and 0.54 for predicting no change"}}, "known_limit": "Against measurements of liquid metals on crystals with a gap, this method's works of separation did worse than predicting no change. They are those of ideal, clean faces, and can be many times the measured ones, above all on diamond, SiC and nitrides.", "warnings": ["Nothing tests how far the two crystals would react in time, or whether this interface could be grown. Other faces, endings or oxygen contents can give very different values."], "caution": "Some of these results are doubtful; see the notes after them.", "substrate": {"formula": "SiO2", "space_group": "P3_221", "lattice_lengths_A": [4.874, 4.874, 5.383], "face": "(01-11)", "cells_in_the_ending": 1, "outer_planes_before_relaxing": "O, SiO at 0.9 Å, SiO₂ at 1.3 Å, SiO at 1.7 Å", "on_the_relaxed_bare_face": "each element's outermost atom lies at a depth of 0.0 Å for O and 0.9 Å for Si", "hse06_gap_eV": 7.86, "r2scan_rvv10_gap_without_spin_orbit_coupling_eV": 6.59, "spin_orbit_coupling_included": false, "bare_ionisation_energy_eV": 9.22, "bare_electron_affinity_eV": 1.36}, "film": {"formula": "MoSi2", "space_group": "I4/mmm", "lattice_lengths_A": [3.198, 3.198, 7.817], "face": "(001)", "cells_in_the_ending": 1, "outer_planes_before_relaxing": "Si, Mo at 1.3 Å, Si at 2.6 Å", "on_the_relaxed_bare_face": "each element's outermost atom lies at a depth of 0.0 Å for Si and 1.2 Å for Mo", "note": "The lattice lengths are the unstrained crystal's, and the bare levels the strained film's.", "bare_work_function_eV": 4.6}, "fit": "10 cells of MoSi₂(001) on 3 of SiO₂(01-11), with [130] along [10-1-1], in 100.0 Å² and 252 atoms; the film is strained by +2.2% and −4.3% in the plane and +0.9% along its normal", "values": {"electron_barrier_eV": 3.28, "hole_barrier_eV": 4.58, "work_of_separation_J_per_m2": 1.31, "shortest_distance_across_A": 1.65, "interface_dipole_eV": -0.04}, "standard_errors": {"electron_barrier_eV": 0.12, "hole_barrier_eV": 0.12, "interface_dipole_eV": 0.12}, "definitions": {"electron_barrier_eV": "The substrate's conduction edge less the Fermi level.", "hole_barrier_eV": "The Fermi level less the substrate's valence edge.", "work_of_separation_J_per_m2": "The energy to part the interface into two relaxed slabs, with the film still strained.", "shortest_distance_across_A": "The shortest distance between an atom of the substrate and one of the film.", "interface_dipole_eV": "How far joining raises the film's levels against the substrate's, from where a common vacuum level puts them.", "standard_errors": "Rough allowances for tied endings, a field in a slab, charge in r²SCAN's bands or a semimetal's gap on the k-mesh. They aren't statistical, and leave out the method's own error."}, "search": ["the learned potential PET-MAD, with D3's dispersion, relaxed 32 placings, and has a work of separation of 1.93 J/m² for this one, against its own bare slabs", "SiO₂ ends, before relaxing and in one cell of its face, in O, SiO at 0.9 Å, SiO₂ at 1.3 Å, SiO at 1.7 Å", "MoSi₂ ends, before relaxing and in one cell of its face, in Si, Mo at 1.3 Å, Si at 2.6 Å"], "other_endings": [], "bonding": "shortest distance across 1.65 Å (Si–O, the film's atom first); contacts within 1.17 times their covalent radii and 0.7 Å of both atoms' shortest: Si–O 3.0 per nm² at 1.65–1.69 Å, Si–Si 3.0 per nm² at 2.37–2.40 Å", "structure": {"cell_A": [[7.311, 6.84, 0.0], [-7.311, 6.84, 0.0], [0.0, 0.0, 44.8]], "symbols": "O Si O O Si O O Si O O Si O O Si O O Si O O Si O O Si O O Si O O Si O O Si O O Si O O Si O O Si O O Si O O Si O O Si O O Si O O Si O O Si O O Si O O Si O O Si O O Si O O Si O O Si O O Si O O Si O O Si O O Si O O Si O O Si O O Si O O Si O O Si O O Si O O Si O O Si O O Si O O Si O O Si O O Si O O Si O O Si O O Si O O Si O O Si O O Si O O Si O O Si O O Si O O Si O O Si O O Si O Si Mo Si Si Mo Si Si Mo Si Si Mo Si Si Mo Si Si Mo Si Si Mo Si Si Mo Si Si Mo Si Si Mo Si Si Mo Si Si Mo Si Si Mo Si Si Mo Si Si Mo Si Si Mo Si Si Mo Si Si Mo Si Si Mo Si Si Mo Si Si Mo Si Si Mo Si Si Mo Si Si Mo Si Si Mo Si Si Mo Si Si Mo Si Si Mo Si Si Mo Si Si Mo Si", "substrate_atoms": 162, "positions_from_the_learned_potential_A": [[1.11, 12.32, 6.95], [1.37, 7.4, 8.92], [-0.63, 10.31, 7.75], [2.32, 8.46, 8.22], [0.29, 11.66, 8.07], [-0.13, 7.83, 8.76], [-3.23, 5.86, 8.85], [-1.13, 9.11, 8.64], [1.14, 11.15, 9.42], [-1.34, 9.55, 10.2], [1.16, 11.54, 10.96], [1.71, 7.68, 10.87], [-5.16, 5.97, 11.24], [2.61, 9.08, 11.39], [-0.26, 11.98, 11.59], [1.58, 10.23, 11.82], [-3.71, 6.33, 11.81], [-1.33, 8.76, 12.64], [-3.77, 6.65, 13.38], [-1.31, 9.02, 14.24], [1.67, 11.96, 14.39], [-0.35, 10.28, 14.56], [-4.7, 6.4, 14.68], [2.09, 9.36, 14.79], [-0.76, 7.69, 14.96], [1.13, 10.62, 15.11], [-3.77, 6.16, 15.97], [1.11, 10.88, 16.71], [-3.74, 6.42, 17.56], [-0.76, 9.35, 17.71], [2.09, 7.68, 17.88], [0.17, 10.64, 18.0], [-5.22, 6.76, 18.11], [-3.2, 5.08, 18.28], [-1.31, 8.02, 18.43], [1.11, 10.39, 19.29], [-1.33, 8.28, 20.03], [1.19, 10.66, 20.88], [-3.08, 6.77, 21.14], [-5.18, 5.11, 21.18], [2.66, 8.03, 21.33], [-0.29, 10.98, 21.43], [1.78, 9.36, 21.65], [-3.72, 5.44, 21.79], [-1.2, 8.08, 22.65], [-3.82, 5.76, 23.37], [-1.1, 8.3, 24.25], [2.1, 11.0, 24.85], [0.01, 9.39, 24.76], [-4.59, 5.65, 24.77], [2.26, 8.26, 24.59], [-5.86, 6.66, 24.91], [1.55, 9.54, 25.3], [-3.51, 6.09, 25.89], [3.54, 5.48, 6.95], [-3.5, 7.4, 8.92], [1.81, 3.47, 7.75], [-2.55, 8.46, 8.22], [2.73, 4.82, 8.07], [-5.01, 7.83, 8.76], [-0.79, 12.7, 8.85], [1.31, 2.27, 8.64], [3.58, 4.31, 9.42], [1.1, 2.71, 10.2], [3.59, 4.7, 10.96], [-3.16, 7.68, 10.87], [4.59, 5.97, 11.24], [-2.26, 9.08, 11.39], [2.18, 5.14, 11.59], [-3.29, 10.23, 11.82], [6.03, 6.33, 11.81], [1.11, 1.92, 12.64], [5.98, 6.65, 13.38], [1.13, 2.18, 14.24], [4.11, 5.11, 14.39], [2.09, 3.44, 14.56], [5.05, 6.4, 14.68], [-2.78, 9.36, 14.79], [-5.64, 7.69, 14.96], [3.57, 3.78, 15.11], [5.98, 6.16, 15.97], [3.54, 4.04, 16.71], [6.01, 6.42, 17.56], [1.67, 2.51, 17.71], [-2.78, 7.68, 17.88], [2.61, 3.8, 18.0], [4.53, 6.76, 18.11], [-0.76, 11.92, 18.28], [1.13, 1.18, 18.43], [3.54, 3.55, 19.29], [1.11, 1.44, 20.03], [3.55, 3.8, 20.88], [6.45, 6.71, 21.01], [4.52, 5.04, 21.21], [-2.2, 8.1, 21.37], [2.07, 4.16, 21.41], [-3.22, 9.32, 21.62], [-1.31, 12.19, 21.76], [0.83, 0.82, 22.63], [-1.37, 12.26, 23.39], [1.01, 1.19, 24.17], [3.7, 4.26, 24.41], [2.19, 2.27, 24.17], [4.97, 5.23, 24.66], [-2.55, 8.74, 24.84], [4.39, 6.74, 24.96], [-3.9, 9.63, 25.06], [-1.61, 11.4, 25.94], [-1.33, 5.48, 6.95], [6.24, 7.4, 8.92], [-3.07, 3.47, 7.75], [-0.11, 1.62, 8.22], [-2.14, 4.82, 8.07], [4.74, 7.83, 8.76], [1.65, 5.86, 8.85], [3.75, 9.11, 8.64], [-1.29, 4.31, 9.42], [3.54, 9.55, 10.2], [-1.28, 4.7, 10.96], [-0.72, 0.84, 10.87], [-0.29, 5.97, 11.24], [0.17, 2.24, 11.39], [-2.69, 5.14, 11.59], [-0.86, 3.39, 11.82], [1.16, 6.33, 11.81], [3.54, 8.76, 12.64], [1.11, 6.65, 13.38], [3.57, 9.02, 14.24], [-0.76, 5.11, 14.39], [-2.78, 3.44, 14.56], [0.17, 6.4, 14.68], [-0.35, 2.52, 14.79], [4.11, 7.69, 14.96], [-1.31, 3.78, 15.11], [1.11, 6.16, 15.97], [-1.33, 4.04, 16.71], [1.13, 6.42, 17.56], [4.11, 9.35, 17.71], [-0.35, 0.84, 17.88], [-2.26, 3.8, 18.0], [-0.35, 6.76, 18.11], [1.67, 5.08, 18.28], [3.57, 8.02, 18.43], [-1.33, 3.55, 19.29], [3.54, 8.28, 20.03], [-1.32, 3.84, 20.88], [1.68, 6.78, 21.03], [-0.35, 5.1, 21.2], [0.08, 1.16, 21.26], [-2.77, 4.17, 21.48], [-0.8, 2.48, 21.57], [1.13, 5.44, 21.72], [3.69, 7.7, 22.54], [1.14, 5.74, 23.31], [3.77, 7.99, 24.12], [-0.81, 4.32, 24.28], [4.62, 9.33, 24.45], [0.2, 5.55, 24.59], [-0.27, 1.81, 24.98], [-0.68, 6.88, 24.9], [-1.34, 3.06, 25.14], [1.12, 5.22, 25.87], [-0.34, 1.13, 37.85], [0.39, 3.18, 36.58], [-0.34, 1.13, 35.33], [6.24, 5.92, 34.02], [-0.33, 1.13, 32.73], [0.41, 3.19, 31.44], [-0.32, 1.15, 30.16], [0.45, 3.18, 28.86], [-0.33, 1.15, 27.69], [4.05, 6.6, 37.85], [4.78, 8.66, 36.58], [4.05, 6.6, 35.33], [3.32, 4.55, 34.02], [4.05, 6.6, 32.73], [4.78, 8.66, 31.43], [4.05, 6.61, 30.17], [4.77, 8.65, 28.85], [3.99, 6.62, 27.69], [1.12, 5.24, 37.85], [1.86, 7.29, 36.58], [1.13, 5.23, 35.33], [0.4, 3.18, 34.02], [1.13, 5.23, 32.73], [1.85, 7.29, 31.44], [1.12, 5.23, 30.14], [1.83, 7.28, 28.89], [1.14, 5.21, 27.51], [1.12, 12.08, 37.85], [-5.46, 7.29, 36.58], [1.13, 12.07, 35.33], [0.4, 10.02, 34.02], [1.13, 12.07, 32.73], [-5.43, 7.29, 31.42], [1.14, 12.09, 30.15], [-5.41, 7.31, 28.83], [1.12, 12.07, 27.69], [-1.8, 10.71, 37.85], [6.24, 5.92, 36.58], [-1.8, 10.71, 35.33], [-2.53, 8.65, 34.02], [-1.8, 10.7, 32.73], [6.25, 5.91, 31.44], [-1.82, 10.7, 30.14], [6.24, 5.95, 28.93], [-1.8, 10.84, 27.51], [2.58, 2.5, 37.85], [3.32, 4.55, 36.58], [2.59, 2.5, 35.33], [-5.45, 7.28, 34.02], [2.59, 2.5, 32.73], [3.32, 4.54, 31.44], [2.63, 2.5, 30.1], [3.32, 4.56, 28.87], [-4.55, 9.4, 27.37], [2.58, 9.34, 37.85], [-3.99, 4.55, 36.58], [2.59, 9.34, 35.33], [1.86, 7.28, 34.02], [2.59, 9.34, 32.73], [-3.99, 4.54, 31.42], [2.57, 9.33, 30.13], [-3.99, 4.51, 28.87], [2.47, 9.36, 27.51], [-0.34, 7.97, 37.85], [0.39, 10.02, 36.58], [-0.34, 7.97, 35.33], [-1.07, 5.92, 34.02], [-0.33, 7.97, 32.73], [0.39, 10.02, 31.44], [-0.35, 7.94, 30.14], [0.35, 10.03, 28.89], [-0.32, 7.92, 27.65], [-3.26, 6.6, 37.85], [-2.53, 8.66, 36.58], [-3.26, 6.6, 35.33], [-3.99, 4.55, 34.02], [-3.26, 6.6, 32.73], [-2.53, 8.65, 31.42], [-3.25, 6.6, 30.1], [-2.5, 8.65, 28.81], [-3.28, 6.51, 27.48], [-1.8, 3.87, 37.85], [-1.07, 5.92, 36.58], [-1.8, 3.87, 35.33], [4.78, 8.65, 34.02], [-1.8, 3.86, 32.73], [-1.07, 5.9, 31.43], [-1.79, 3.85, 30.11], [-1.09, 5.86, 28.83], [-1.68, 3.74, 27.41]], "relaxed_positions_A": [[1.11, 12.32, 6.95], [1.37, 7.4, 8.92], [-0.63, 10.31, 7.75], [2.32, 8.46, 8.22], [0.29, 11.66, 8.07], [-0.13, 7.83, 8.76], [-3.23, 5.86, 8.85], [-1.13, 9.11, 8.64], [1.14, 11.15, 9.42], [-1.34, 9.55, 10.2], [1.16, 11.54, 10.96], [1.71, 7.68, 10.87], [-5.16, 5.97, 11.24], [2.61, 9.08, 11.39], [-0.26, 11.98, 11.59], [1.58, 10.23, 11.82], [-3.71, 6.33, 11.81], [-1.33, 8.76, 12.64], [-3.77, 6.65, 13.38], [-1.31, 9.02, 14.24], [1.67, 11.96, 14.39], [-0.35, 10.28, 14.56], [-4.7, 6.4, 14.68], [2.09, 9.36, 14.79], [-0.76, 7.69, 14.96], [1.13, 10.62, 15.11], [-3.77, 6.16, 15.97], [1.11, 10.88, 16.71], [-3.74, 6.42, 17.56], [-0.76, 9.35, 17.71], [2.09, 7.68, 17.88], [0.17, 10.64, 18.0], [-5.22, 6.76, 18.11], [-3.2, 5.08, 18.28], [-1.31, 8.02, 18.43], [1.11, 10.39, 19.29], [-1.33, 8.28, 20.03], [1.19, 10.67, 20.88], [-3.07, 6.75, 21.13], [-5.17, 5.11, 21.18], [2.66, 8.03, 21.34], [-0.29, 10.99, 21.42], [1.78, 9.36, 21.64], [-3.71, 5.44, 21.8], [-1.19, 8.07, 22.65], [-3.8, 5.76, 23.37], [-1.1, 8.3, 24.26], [2.09, 11.0, 24.81], [0.0, 9.41, 24.74], [-4.58, 5.64, 24.78], [2.25, 8.28, 24.57], [-5.82, 6.68, 24.9], [1.54, 9.55, 25.32], [-3.49, 6.06, 25.91], [3.54, 5.48, 6.95], [-3.5, 7.4, 8.92], [1.81, 3.47, 7.75], [-2.55, 8.46, 8.22], [2.73, 4.82, 8.07], [-5.01, 7.83, 8.76], [-0.79, 12.7, 8.85], [1.31, 2.27, 8.64], [3.58, 4.31, 9.42], [1.1, 2.71, 10.2], [3.59, 4.7, 10.96], [-3.16, 7.68, 10.87], [4.59, 5.97, 11.24], [-2.26, 9.08, 11.39], [2.18, 5.14, 11.59], [-3.29, 10.23, 11.82], [6.03, 6.33, 11.81], [1.11, 1.92, 12.64], [5.98, 6.65, 13.38], [1.13, 2.18, 14.24], [4.11, 5.11, 14.39], [2.09, 3.44, 14.56], [5.05, 6.4, 14.68], [-2.78, 9.36, 14.79], [-5.64, 7.69, 14.96], [3.57, 3.78, 15.11], [5.98, 6.16, 15.97], [3.54, 4.04, 16.71], [6.01, 6.42, 17.56], [1.67, 2.51, 17.71], [-2.78, 7.68, 17.88], [2.61, 3.8, 18.0], [4.53, 6.76, 18.11], [-0.76, 11.92, 18.28], [1.13, 1.18, 18.43], [3.54, 3.55, 19.29], [1.11, 1.44, 20.03], [3.55, 3.8, 20.89], [6.45, 6.71, 21.0], [4.53, 5.04, 21.2], [-2.19, 8.09, 21.38], [2.07, 4.16, 21.4], [-3.23, 9.31, 21.61], [-1.31, 12.19, 21.77], [0.9, 0.79, 22.6], [-1.37, 12.27, 23.39], [1.05, 1.19, 24.14], [3.73, 4.26, 24.42], [2.21, 2.29, 24.13], [4.97, 5.26, 24.68], [-2.55, 8.73, 24.81], [4.39, 6.76, 24.95], [-3.89, 9.63, 25.07], [-1.58, 11.47, 25.97], [-1.33, 5.48, 6.95], [6.24, 7.4, 8.92], [-3.07, 3.47, 7.75], [-0.11, 1.62, 8.22], [-2.14, 4.82, 8.07], [4.74, 7.83, 8.76], [1.65, 5.86, 8.85], [3.75, 9.11, 8.64], [-1.29, 4.31, 9.42], [3.54, 9.55, 10.2], [-1.28, 4.7, 10.96], [-0.72, 0.84, 10.87], [-0.29, 5.97, 11.24], [0.17, 2.24, 11.39], [-2.69, 5.14, 11.59], [-0.86, 3.39, 11.82], [1.16, 6.33, 11.81], [3.54, 8.76, 12.64], [1.11, 6.65, 13.38], [3.57, 9.02, 14.24], [-0.76, 5.11, 14.39], [-2.78, 3.44, 14.56], [0.17, 6.4, 14.68], [-0.35, 2.52, 14.79], [4.11, 7.69, 14.96], [-1.31, 3.78, 15.11], [1.11, 6.16, 15.97], [-1.33, 4.04, 16.71], [1.13, 6.42, 17.56], [4.11, 9.35, 17.71], [-0.35, 0.84, 17.88], [-2.26, 3.8, 18.0], [-0.35, 6.76, 18.11], [1.67, 5.08, 18.28], [3.57, 8.02, 18.43], [-1.33, 3.55, 19.29], [3.54, 8.28, 20.03], [-1.31, 3.83, 20.89], [1.68, 6.78, 21.02], [-0.35, 5.1, 21.19], [0.09, 1.15, 21.27], [-2.77, 4.16, 21.48], [-0.78, 2.48, 21.57], [1.14, 5.44, 21.74], [3.7, 7.69, 22.54], [1.14, 5.74, 23.32], [3.77, 8.01, 24.13], [-0.8, 4.32, 24.26], [4.61, 9.35, 24.42], [0.2, 5.55, 24.6], [-0.28, 1.79, 24.85], [-0.66, 6.88, 24.9], [-1.32, 3.04, 25.12], [1.12, 5.22, 25.89], [-0.36, 1.13, 37.88], [0.37, 3.18, 36.61], [-0.36, 1.13, 35.36], [6.22, 5.91, 34.05], [-0.35, 1.12, 32.77], [0.4, 3.18, 31.47], [-0.35, 1.15, 30.16], [0.45, 3.15, 28.86], [-0.39, 1.17, 27.67], [4.03, 6.6, 37.88], [4.76, 8.65, 36.61], [4.03, 6.6, 35.36], [3.3, 4.54, 34.05], [4.03, 6.6, 32.77], [4.75, 8.66, 31.47], [4.02, 6.61, 30.17], [4.7, 8.66, 28.81], [3.91, 6.64, 27.7], [1.1, 5.23, 37.88], [1.83, 7.28, 36.61], [1.1, 5.23, 35.36], [0.38, 3.18, 34.05], [1.11, 5.23, 32.77], [1.83, 7.28, 31.47], [1.1, 5.22, 30.16], [1.8, 7.3, 28.92], [1.1, 5.17, 27.54], [1.1, 12.07, 37.88], [-5.48, 7.28, 36.61], [1.1, 12.07, 35.36], [0.38, 10.02, 34.05], [1.11, 12.07, 32.77], [-5.45, 7.29, 31.44], [1.13, 12.08, 30.16], [-5.44, 7.31, 28.82], [1.16, 12.05, 27.72], [-1.82, 10.7, 37.88], [6.22, 5.92, 36.61], [-1.82, 10.7, 35.36], [-2.55, 8.65, 34.05], [-1.82, 10.7, 32.77], [6.23, 5.91, 31.46], [-1.84, 10.71, 30.15], [6.21, 5.95, 28.93], [-1.86, 10.86, 27.51], [2.56, 2.5, 37.88], [3.3, 4.55, 36.61], [2.57, 2.49, 35.36], [-5.47, 7.28, 34.05], [2.57, 2.49, 32.77], [3.3, 4.54, 31.47], [2.62, 2.49, 30.11], [3.28, 4.57, 28.85], [-4.54, 9.41, 27.37], [2.56, 9.34, 37.88], [-4.01, 4.55, 36.61], [2.57, 9.33, 35.36], [1.84, 7.28, 34.05], [2.57, 9.33, 32.77], [-4.0, 4.54, 31.45], [2.54, 9.33, 30.15], [-3.96, 4.49, 28.9], [2.39, 9.37, 27.52], [-0.36, 7.97, 37.88], [0.37, 10.02, 36.61], [-0.36, 7.97, 35.36], [-1.09, 5.91, 34.05], [-0.35, 7.96, 32.77], [0.36, 10.02, 31.46], [-0.37, 7.95, 30.15], [0.32, 10.03, 28.88], [-0.3, 7.92, 27.69], [-3.29, 6.6, 37.88], [-2.55, 8.65, 36.61], [-3.28, 6.6, 35.36], [-4.01, 4.54, 34.05], [-3.28, 6.6, 32.77], [-2.55, 8.64, 31.45], [-3.27, 6.6, 30.11], [-2.53, 8.66, 28.8], [-3.3, 6.51, 27.5], [-1.82, 3.86, 37.88], [-1.09, 5.92, 36.61], [-1.82, 3.86, 35.36], [4.76, 8.65, 34.05], [-1.82, 3.86, 32.77], [-1.1, 5.9, 31.45], [-1.78, 3.84, 30.12], [-1.1, 5.85, 28.82], [-1.62, 3.7, 27.4]], "largest_force_eV_per_A": 0.062}, "notes_on_the_results": {"warnings": ["The slab of SiO₂ carries a field, by which its levels are put 0.78 eV higher at the interface than in its middle. The values are less sure for that.", "Alone, the slab of SiO₂ has states deep in its gap, as a face that isn't fully reconstructed does. Its bare levels, the dipole and the work may therefore be far from a real surface's, and so may the line-up where the crystals hardly bond.", "Alone, the slab of SiO₂ has rearranged, moving an atom of O by 1.9 Å. Its bare levels are that slab's, and the work is measured against it.", "The method joins the film to the table's slab again only where under 0.5 J/m² of work is left, so this joined cell is the search's own, and may not be the lowest. A lower one would have a higher work, and could have another line-up and dipole.", "The comparison with measurements had each search's own bare slabs and joined cell, so it doesn't test a work that is found this way."]}, "run_times": ["structure search with the learned potential PET-MAD and D3 (252 atoms): 667 s on 16 vCPUs (AMD EPYC).", "r²SCAN+rVV10 potentials and edges of a bulk crystal in our DFT code (9 atoms): 8 s on 16 vCPUs (AMD EPYC).", "HSE06 band edges of a bulk crystal in our DFT code (9 atoms): 16 s on 16 vCPUs (AMD EPYC).", "r²SCAN+rVV10 relaxation of a slab in our DFT code, 3 runs (90 to 252 atoms): 134 to 1,094 s each on 16 vCPUs (AMD EPYC, Intel Xeon).", "r²SCAN+rVV10 single point of a slab in our DFT code (252 atoms): 379 s on 60 vCPUs (Intel Xeon).", "r²SCAN+rVV10 single point of a slab in our DFT code, 2 runs (90 to 162 atoms): 38 to 225 s each on 16 vCPUs (Intel Xeon).", "r²SCAN+rVV10 single point of the table's slab in our DFT code (162 atoms): 170 s on 16 vCPUs (Intel Xeon).", "HSE06 band edges of SiO₂, at listed points and over the zone, in our DFT code (9 atoms): 8 s on 16 vCPUs (AMD EPYC)."]}